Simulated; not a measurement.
{"material": "Cmcm BaPd(010) on F-43m InSb(110)", "family": "metals on semiconductors and insulators", "design": {"substrate": "InSb", "film": "BaPd", "fit": 1}, "method": "One abrupt interface between two stoichiometric slabs in vacuum, at 0 K, with the film strained to the substrate. Indices are on the axes of each space group's standard setting. Each crystal was relaxed beforehand in r²SCAN+rVV10 in VASP. The learned potential PET-MAD ranked its faces and endings, and with D3 chose the arrangement, and but for magnetic metals and some other magnets set the film's thinning and inner displacements and each slab's far face, which DFT holds as they are. r²SCAN+rVV10 in our DFT code (PAW, 480 eV, dipole correction) relaxed up to 6 Å on each side of the interface, and the same atoms of each slab alone, for up to three pairs of endings. The values are those of the pair with the highest work of separation less the cost of its two cuts, which is the potential's less what the bare slabs gain in DFT. Band edges are those of the unstrained bulk crystals in HSE06, plus any spin–orbit shift from r²SCAN in VASP, lined up by the atoms' potentials in each slab's middle, and followed to the interface along any field there.", "check_against_measurements": {"summary": "The barriers were compared with published measurements on 249 pairs, whatever face was measured and with a pair's two barriers related by its measured gap, and were 0.45 eV off for electrons and 0.53 for holes (root mean square), with the largest misses on wide gaps. Their differences between two substrates under one metal beat predicting none, though for electrons only narrowly without the gaps of over 5 eV, but those between two metals on one substrate didn't: they were 0.44 eV off against 0.38, though 70% of those measured at 0.2 eV or more had the right sign. The works were compared with those of 62 pairs, mostly from liquid drops on ceramics or glass and then raised by 28% (the median by which the solid metals' calculated surface energies exceed their liquids' measured surface tensions), and were 0.76 J/m² too high on average, most of all on nitrides, SiC and diamond, and their differences were worse than predicting none (1.04 against 0.54 J/m²). The dipole is unchecked. Where two metals' barriers were calculated to differ by 0.65 eV or more, the measured difference was typically a third of that, so a ranking of metals is the calculation's, and may not hold in real contacts. The 25 electron barriers that were calculated at 0.6 eV or less, with 1.5 eV or more for holes, were 0.5 eV too low on average. About a fifth of the library was added after this comparison: most of its magnets, ordered alloys and semimetals, every crystal of over 24 atoms, and those with Pr, Nd or a noble gas. Eleven electron barriers with those metals, seven of them Cr's, were then 0.77 eV off, or 0.43 without Cr on BN, which was 2.2 eV too low. Three more were stopped unfinished.", "properties": {"electron barrier": {"bar": "missed, with an error in a change of substrate of 0.63 eV, against a bar of 0.40 and 1.31 for predicting no change", "least_change_taken_as_resolved": "0.65 eV"}, "hole barrier": {"bar": "missed, with an error in a change of substrate of 0.80 eV, against a bar of 0.40 and 1.71 for predicting no change", "least_change_taken_as_resolved": "0.8 eV"}}, "failed": {"a barrier's change between two metals on one substrate": "an error of 0.44 eV, against a bar of 0.40 and 0.38 for predicting no change", "work of separation": "an error in a change of 1.04 J/m², against a bar of 0.45 and 0.54 for predicting no change"}}, "known_limit": "Against measurements of liquid metals on crystals with a gap, this method's works of separation did worse than predicting no change. They are those of ideal, clean faces, and can be many times the measured ones, above all on diamond, SiC and nitrides. Our DFT code often warns that a k-mesh, which is shifted off Γ, lacks the crystal's symmetry. For 107 bulk crystals with that warning, the HSE06 gaps were within 0.1 eV of VASP's. Its effect on the slabs is untested.", "warnings": ["Nothing tests how far the two crystals would react in time, or whether this interface could be grown. Other faces, endings or oxygen contents can give very different values."], "caution": "Some of these results are doubtful; see the notes after them.", "substrate": {"formula": "InSb", "space_group": "F-43m", "lattice_lengths_A": [6.528, 6.528, 6.528], "face": "(110)", "cells_in_the_ending": 1, "outer_planes_before_relaxing": "InSb, InSb at 2.3 Å", "on_the_relaxed_bare_face": "each element's outermost atom lies at a depth of 0.0 Å for Sb and 0.8 Å for In", "hse06_gap_eV": 0.09, "r2scan_rvv10_gap_without_spin_orbit_coupling_eV": 0.09, "spin_orbit_coupling_included": true, "bare_ionisation_energy_eV": 4.59, "bare_electron_affinity_eV": 4.5}, "film": {"formula": "BaPd", "space_group": "Cmcm", "lattice_lengths_A": [4.395, 11.812, 4.611], "face": "(010)", "cells_in_the_ending": 1, "outer_planes_before_relaxing": "Ba, Pd at 0.8 Å, Pd at 2.5 Å", "on_the_relaxed_bare_face": "each element's outermost atom lies at a depth of 0.0 Å for Ba and 1.0 Å for Pd", "note": "The lattice lengths are the unstrained crystal's, and the bare levels the strained film's.", "bare_work_function_eV": 2.13}, "fit": "3 cells of BaPd(010) on 2 of InSb(110), with [001] along [1-10], in 60.3 Å² and 64 atoms; the film is strained by +0.1% and −1.0% in the plane and +0.7% along its normal", "values": {"electron_barrier_eV": -0.24, "hole_barrier_eV": 0.33, "work_of_separation_J_per_m2": 1.15, "shortest_distance_across_A": 2.59, "interface_dipole_eV": -2.13}, "standard_errors": {"electron_barrier_eV": 0.24, "hole_barrier_eV": 0.24, "interface_dipole_eV": 0.24}, "definitions": {"electron_barrier_eV": "The substrate's conduction edge less the Fermi level.", "hole_barrier_eV": "The Fermi level less the substrate's valence edge.", "work_of_separation_J_per_m2": "The energy to part the interface into two relaxed slabs, with the film still strained.", "shortest_distance_across_A": "The shortest distance between an atom of the substrate and one of the film.", "interface_dipole_eV": "How far joining raises the film's levels against the substrate's, from where a common vacuum level puts them.", "standard_errors": "Rough allowances for tied endings, a field in a slab, charge in r²SCAN's bands or a semimetal's gap on the k-mesh. They aren't statistical, and leave out the method's own error."}, "search": ["the learned potential PET-MAD, with D3's dispersion, relaxed 32 placings, and has a work of separation of 1.26 J/m² for this one", "InSb ends, before relaxing and in one cell of its face, in InSb, InSb at 2.3 Å", "BaPd ends, before relaxing and in one cell of its face, in Ba, Pd at 0.8 Å, Pd at 2.5 Å"], "other_endings": [], "bonding": "shortest distance across 2.59 Å (Pd–Sb, the film's atom first); contacts within 1.17 times their covalent radii and 0.7 Å of both atoms' shortest: Pd–Sb 3.3 per nm² at 2.59–2.74 Å, Pd–In 1.7 per nm² at 2.78 Å, Ba–Sb 6.6 per nm² at 3.33–4.07 Å, Ba–In 5.0 per nm² at 3.48–3.88 Å", "structure": {"cell_A": [[4.616, 0.0, 0.0], [0.0, 13.055, 0.0], [0.0, 0.0, 46.08]], "symbols": "In Sb In Sb In Sb In Sb In Sb In Sb In Sb In Sb In Sb In Sb In Sb In Sb In Sb In Sb In Sb In Sb In Sb In Sb In Sb In Sb Ba Pd Pd Ba Ba Pd Pd Ba Ba Pd Pd Ba Ba Pd Pd Ba Ba Pd Pd Ba Ba Pd Pd Ba", "substrate_atoms": 40, "positions_from_the_learned_potential_A": [[2.3, 3.73, 7.84], [0.0, 5.1, 7.03], [0.01, 13.0, 9.53], [2.31, 1.58, 9.62], [2.31, 3.26, 11.9], [0.0, 4.9, 11.9], [0.0, 0.0, 14.2], [2.31, 1.63, 14.2], [2.31, 3.26, 16.51], [0.0, 4.9, 16.51], [0.0, 0.0, 18.82], [2.31, 1.63, 18.82], [2.31, 3.26, 21.13], [0.0, 4.9, 21.13], [0.0, 0.0, 23.44], [2.31, 1.63, 23.44], [2.31, 3.19, 25.89], [0.01, 5.22, 26.13], [0.01, 1.13, 26.55], [2.32, 1.08, 28.38], [2.3, 10.26, 7.84], [0.0, 11.63, 7.03], [0.01, 6.47, 9.53], [2.31, 8.11, 9.62], [2.31, 9.79, 11.9], [0.0, 11.42, 11.9], [0.0, 6.53, 14.2], [2.31, 8.16, 14.2], [2.31, 9.79, 16.51], [0.0, 11.42, 16.51], [0.0, 6.53, 18.82], [2.31, 8.16, 18.82], [2.31, 9.79, 21.13], [0.0, 11.42, 21.13], [0.0, 6.53, 23.44], [2.31, 8.16, 23.44], [2.29, 9.89, 25.64], [4.6, 11.46, 25.71], [2.33, 6.01, 27.94], [2.34, 8.96, 28.26], [2.33, 0.91, 39.05], [0.02, 11.79, 38.07], [2.33, 11.8, 36.56], [0.02, 0.91, 35.72], [2.33, 11.84, 33.12], [0.02, 0.93, 32.4], [2.33, 0.94, 30.98], [0.01, 3.34, 29.56], [2.33, 5.27, 39.05], [0.02, 3.09, 38.07], [2.33, 3.1, 36.56], [0.02, 5.26, 35.72], [2.33, 3.08, 33.11], [0.02, 5.23, 32.41], [2.32, 5.3, 30.67], [0.02, 7.43, 30.12], [2.33, 9.62, 39.05], [0.02, 7.44, 38.07], [2.33, 7.45, 36.56], [0.02, 9.62, 35.72], [2.33, 7.44, 33.23], [0.01, 9.66, 32.46], [2.32, 9.63, 30.91], [0.01, 11.58, 29.39]], "relaxed_positions_A": [[2.3, 3.73, 7.84], [0.0, 5.1, 7.03], [0.01, 13.0, 9.53], [2.31, 1.58, 9.62], [2.31, 3.26, 11.9], [0.0, 4.9, 11.9], [0.0, 0.0, 14.2], [2.31, 1.63, 14.2], [2.31, 3.26, 16.51], [0.0, 4.9, 16.51], [0.0, 0.0, 18.82], [2.31, 1.63, 18.82], [2.31, 3.26, 21.13], [0.0, 4.9, 21.13], [0.0, 0.0, 23.44], [2.31, 1.63, 23.44], [2.31, 3.2, 25.86], [0.01, 5.22, 26.13], [0.01, 1.17, 26.61], [2.32, 1.06, 28.45], [2.3, 10.26, 7.84], [0.0, 11.63, 7.03], [0.01, 6.47, 9.53], [2.31, 8.11, 9.62], [2.31, 9.79, 11.9], [0.0, 11.42, 11.9], [0.0, 6.53, 14.2], [2.31, 8.16, 14.2], [2.31, 9.79, 16.51], [0.0, 11.42, 16.51], [0.0, 6.53, 18.82], [2.31, 8.16, 18.82], [2.31, 9.79, 21.13], [0.0, 11.42, 21.13], [0.0, 6.53, 23.44], [2.31, 8.16, 23.44], [2.3, 9.9, 25.66], [4.6, 11.47, 25.72], [2.32, 5.97, 28.03], [2.32, 8.91, 28.27], [2.33, 0.92, 39.16], [0.02, 11.79, 38.18], [2.32, 11.8, 36.67], [0.01, 0.92, 35.83], [2.32, 11.82, 33.22], [0.01, 0.91, 32.42], [2.32, 0.94, 31.05], [0.01, 3.3, 29.71], [2.33, 5.27, 39.16], [0.02, 3.09, 38.18], [2.32, 3.1, 36.67], [0.01, 5.27, 35.83], [2.32, 3.1, 33.24], [0.01, 5.24, 32.46], [2.32, 5.28, 30.72], [0.01, 7.44, 30.18], [2.33, 9.62, 39.16], [0.02, 7.44, 38.18], [2.32, 7.45, 36.67], [0.01, 9.62, 35.83], [2.32, 7.42, 33.31], [0.01, 9.66, 32.46], [2.32, 9.62, 30.92], [0.01, 11.59, 29.45]], "largest_force_eV_per_A": 0.024}, "notes_on_the_results": {"warnings": ["r²SCAN inverts InSb's bands, at least with spin–orbit coupling, so its shifts are those of its p and s levels at Γ, which were told apart once beforehand. Its edges are less sure for that.", "The Fermi level has reached r²SCAN's own conduction band, whose carriers hold it back, so the barriers are less sure. The edges are read just behind the relaxed atoms.", "A negative barrier's size isn't reliable, since the edges were corrected after the charge had settled, and the k-mesh misses the band's extremum. It means that there is little or no barrier, and that the other is about the gap.", "The joined cell has rearranged, moving an atom of In in InSb by 2.4 Å, and another search could end elsewhere."]}, "run_times": ["structure search with the learned potential PET-MAD and D3 (64 atoms): 114 s on 16 vCPUs (AMD EPYC).", "r²SCAN+rVV10 potentials and edges of a bulk crystal in our DFT code (2 atoms): 5 s on 16 vCPUs (AMD EPYC).", "HSE06 band edges of a bulk crystal in our DFT code (2 atoms): 6 s on 16 vCPUs (AMD EPYC).", "r²SCAN+rVV10 relaxation of a slab in our DFT code, 2 runs (40 to 64 atoms): 38 to 131 s each on 16 vCPUs (AMD EPYC).", "r²SCAN+rVV10 single point of a slab in our DFT code, 2 runs (40 to 64 atoms): 100 to 137 s each on 16 vCPUs (AMD EPYC).", "r²SCAN+rVV10 relaxation of a slab in our DFT code (24 atoms): 43 s on 16 vCPUs (AMD EPYC).", "r²SCAN+rVV10 single point of a slab in our DFT code (24 atoms): 121 s on 16 vCPUs (AMD EPYC)."]}